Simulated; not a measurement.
{"formula": "Na3ReO4(OH)2", "space_group": "P2_1/m", "property": "Bader charges", "method": {"name": "r²SCAN, with Bader's analysis of the density", "program": "our DFT code", "known_error": "In our tests on over 100 crystals, our DFT code's and VASP's mean charges of an element differed by 0.01 e in the median, and by about 0.3 e at most, in perchlorates, where our DFT code's match a calculation with all the electrons."}, "notes": ["Sites are numbered by element in the order of the structure's list, and are given only where an element's atoms differ by 0.05 e or more.", "A Bader charge is not an oxidation state: in a salt it's usually smaller, and in an alloy it also counts how the atoms share the space.", "Our own script averages the atoms' charges, and gives any maximum of the density on a bond between two like atoms of a non-metal or metalloid to those atoms.", "The values leave out spin–orbit coupling.", "The remaining notes are on the crystal's structure and ground state.", "The gap in r²SCAN is typically 20 to 30% too narrow, by our tests."], "structure": {"cell": {"a": 5.736, "b": 9.235, "c": 5.844, "beta": 117.02}, "sites": [["Na", "2e", 0.0367, 0.25, 0.4907], ["Na", "4f", 0.4467, 0.0784, 0.2542], ["Re", "2e", 0.7767, 0.25, 0.8807], ["O", "2e", 0.1267, 0.25, 0.0152], ["O", "2e", 0.4659, 0.25, 0.5994], ["O", "4f", 0.1761, 0.5846, 0.3595], ["O", "4f", 0.2654, 0.6076, 0.9379], ["H", "4f", 0.0127, 0.5337, 0.2614]], "relaxed_in": "r²SCAN", "starting_structure": "a guess, made by putting other elements into another crystal's structure, and relaxing or resizing it with learned potentials"}, "values": {"mean_charges_e": {"Na": 0.89, "Re": 3.06, "O": -1.15, "H": 0.57}, "charges_of_unlike_sites_e": {"O1": -1.08, "O2": -1.08, "O3": -1.3, "O4": -1.06}, "mean_basin_volumes_Å3": {"Na": 8.6, "Re": 9.1, "O": 16.4, "H": 2.3}}, "ground_state": {"method": "r²SCAN", "program": "our DFT code", "energy_above_hull_meV_per_atom": 0, "magnetic_order": "none"}, "run_times": {"this_property": ["Our DFT code, r²SCAN single point with Bader charges (24 atoms, 144 k-points): 19 s on 16 vCPUs (Intel Xeon)."]}}